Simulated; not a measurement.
{"series": "Adsorption of the compounds MCl4 on GaN(0001), with H on three in four of the top Ga atoms", "what_changes": "the central atom M", "about": "These values are gathered from the members' own records, and the series may have further members that aren't given here. A pair of members is compared in the methods that have both. The methods disagree on it if two put it in opposite orders, each by more than any stated margin, and it's otherwise too close to tell if one is within that margin. Signs are counted likewise. A percentage is null where the mean size is within the margin. Agreement between methods doesn't show that they're right.", "quantities": [{"quantity": "adsorption energy, in eV", "methods_and_checks": ["Plane-wave PAW DFT, with one adsorbate in a periodic slab's cell. A learned potential proposed the poses, r²SCAN+rVV10 relaxed the best, and the other functionals took its lowest structure, which they relaxed again on metals and left as it was elsewhere, so another form may be lower in them. Each value is for the lowest structure found in which the adsorbate stays whole, counted from the clean slab and the free adsorbate, and is negative for binding. A member that reacted in every start, or in effect in its lowest structure, is missing. Reactions weren't searched for and no barrier was calculated, so a member with no remark on a lower product may be only metastable too. Members can also differ in their cell, as each one's coverage shows, and unlike surfaces in their slab's thickness and in how fully they're ended."], "members": [{"member": "SiCl4", "note": "1.0 per nm²; Cl partly bonded to the surface's Ga at 2.70 Å; the search also met a lower product of a reaction, at -1.54 eV in r²SCAN+rVV10; its class is unchecked against measurements", "r²SCAN+rVV10": -0.77, "rev-vdW-DF2": -0.59, "RPBE-D3": -0.56, "HSE06-D3": -0.91, "ωB97M-V": -0.88}, {"member": "TiCl4", "note": "1.0 per nm²; Ti bonded to the surface's H at 1.89 Å; its class is unchecked against measurements", "r²SCAN+rVV10": -1.9, "rev-vdW-DF2": -1.57, "RPBE-D3": -1.7, "HSE06-D3": -2.19, "ωB97M-V": -1.89}, {"member": "ZrCl4", "note": "1.0 per nm²; Zr bonded to the surface's H at 2.06 Å; its class is unchecked against measurements", "r²SCAN+rVV10": -2.18, "rev-vdW-DF2": -1.81, "RPBE-D3": -1.84, "HSE06-D3": -2.47, "ωB97M-V": -2.25}, {"member": "HfCl4", "note": "1.0 per nm²; Hf bonded to the surface's H at 2.03 Å; its class is unchecked against measurements", "r²SCAN+rVV10": -2.17, "rev-vdW-DF2": -1.8, "RPBE-D3": -1.8, "HSE06-D3": -2.46, "ωB97M-V": -2.24}], "agreement": {"margin": 0.05, "all methods": {"on_each_member's_sign": {"agree": 4, "disagree": 0}, "on_each_pair's_order": {"agree": 5, "disagree": 0, "too_close_to_tell": 1}}, "rev-vdW-DF2 against r²SCAN+rVV10": {"on_each_member's_sign": {"agree": 4, "disagree": 0}, "on_each_pair's_order": {"agree": 5, "disagree": 0, "too_close_to_tell": 1}, "mean_difference": 0.312, "mean_absolute_difference_as_percent_of_the_mean_size": 17.8, "mean_absolute_difference_in_changes_between_members_as_percent_of_their_mean_size": 13.6}, "RPBE-D3 against r²SCAN+rVV10": {"on_each_member's_sign": {"agree": 4, "disagree": 0}, "on_each_pair's_order": {"agree": 5, "disagree": 0, "too_close_to_tell": 1}, "mean_difference": 0.28, "mean_absolute_difference_as_percent_of_the_mean_size": 16.0, "mean_absolute_difference_in_changes_between_members_as_percent_of_their_mean_size": 14.2}, "HSE06-D3 against r²SCAN+rVV10": {"on_each_member's_sign": {"agree": 4, "disagree": 0}, "on_each_pair's_order": {"agree": 5, "disagree": 0, "too_close_to_tell": 1}, "mean_difference": -0.253, "mean_absolute_difference_as_percent_of_the_mean_size": 14.4, "mean_absolute_difference_in_changes_between_members_as_percent_of_their_mean_size": 10.0}, "ωB97M-V against r²SCAN+rVV10": {"on_each_member's_sign": {"agree": 4, "disagree": 0}, "on_each_pair's_order": {"agree": 5, "disagree": 0, "too_close_to_tell": 1}, "mean_difference": -0.06, "mean_absolute_difference_as_percent_of_the_mean_size": 3.7, "mean_absolute_difference_in_changes_between_members_as_percent_of_their_mean_size": 8.0}}}]}